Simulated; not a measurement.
{"capacitor": "A film of polar (Pca2₁) Hf₀.₅Zr₀.₅O₂ (001), 8 cation planes thick, at the polar bulk's lattice, between Ti(0001) electrodes, polarised upwards, with one O moved from the film's outermost layer into the electrode at the bottom face", "model": "It's a periodic stack at 0 K, which starts as one domain with abrupt, coherent interfaces, though the search may move their outermost anions. One slab of the electrode joins the film's top to the next image's bottom, which shorts the capacitor. The cell's area is 79.2 Å², each plane has 6 of the film's cations, and the electrodes are strained onto it. The alloy is one ordered arrangement, with the same composition in every layer, so its gap can differ from a random alloy's. Unless a change is named, the film starts stoichiometric, with each face ending in half of a plane of O, one for each outermost cation. Polarisation is counted from the cubic fluorite's, with every O kept between its two planes of cations.", "method": "Plane-wave PAW DFT in VASP 6.6.1 at 520 eV, with 2 irreducible k-points, Gaussian smearing of 0.15 eV and no spin. For each face the learned potential PET-MAD proposed structures, from a basin-hopping search of the registry and the outermost atoms' places, at one orientation of the electrode. Where it found several low ones, they were ranked by three DFT steps each, in a film of 6 cation planes whose middle was held as in the bulk. The whole stack's atoms and its third cell vector were then relaxed in r²SCAN+rVV10, with PET-MAD proposing the steps. Every other method is a single point on that structure. In that relaxed stack PET-MAD tried 18 anions to take and 24 places for the atom. After three DFT steps its best starts had 0.00 eV and 0.15 eV over the one that was relaxed in r²SCAN+rVV10, as a neutral cell. The defect repeats every 79 Å² (1.3×10¹⁴ cm⁻²), with its nearest image 5.2 Å away. A defect can trade electrons with the electrodes, and a charged one is then a sheet of charge, which can cost more than a dilute one would. No atom enters or leaves the cell. Where atoms took each other's sites, the defect is given where it ended. The emptied site is carried with the cation planes beside it. The bands' shifts are those of the electrostatic potential at the cations. A barrier is the distance from the Fermi level to the film's band edge, extrapolated to its outermost cations along the straight line of the electrostatic potential at its middle's atoms, whose slope is the field. In a polar (001) fluorite that line is fitted with a tail from each face, which falls to 31% a plane, so its field is the one that the middle would have without the faces' distortions. r²SCAN+rVV10's edges are those of a crystal that repeats the film's middle, on a Γ-centred mesh and without spin–orbit coupling. A layer's offset is null where it lacks a fifth or more of the bulk's anions. The outermost layer has the O on both sides of the outermost cations.", "known_errors": "Against measurements of which electrode takes more oxygen from Hf₀.₅Zr₀.₅O₂, three of four pairs are in the right order, which just misses our mark. TiN rightly comes before RuO₂, Mo and Pt, but W wrongly comes after Pt, by 0.3 eV (9%). Faces of nearly the same energy can have very different barriers, and the search can miss a lower one. Between HfO₂, Hf₀.₅Zr₀.₅O₂ and ZrO₂ on one electrode, beyond the usual shift between those films, 30% of the barriers differed by over 0.25 eV (14% of their mean), and the worst by 2.5 eV, which can reverse the change on switching. So such a difference may come from the face that was found, and not from the film or electrode.", "numerical_checks": "The relaxation took 14 DFT points, and left a largest force of 0.028 eV/Å. A single point with spin ended with moments of up to 0.60 µB, on Ti, and an energy 0.057 eV a cell lower.", "the_film's_bulk": {"lattice": "stress-free", "atoms_in_its_cell": 12, "that_cell's_r²SCAN+rVV10_edges_A": [5.245, 5.035, 5.057], "angles_deg": [90.0, 90.0, 90.0], "gaps_eV": {"r²SCAN+rVV10": 4.59, "PBEsol": 4.03, "LDA": 3.97, "RPBE": 4.14, "TASK": 5.33, "HSE06": 5.75}, "the_polar_phase's_r²SCAN+rVV10_polarisation_across_the_film_uC_per_cm2": 54.7, "its_PBEsol_optical_permittivity": 5.22}, "the_electrodes": {"crystal": "hcp Ti", "face": "Ti(0001)", "r²SCAN+rVV10_bulk_a_b_c_A": [2.927, 2.927, 4.626], "principal_strains_to_fit_the_film_percent": [3.5, 3.2], "atomic_planes": 6, "atoms_in_its_first_plane": {"Ti": 10}}, "energy_to_make_it_eV": {"r²SCAN+rVV10": 0.2, "PBEsol": 0.02, "LDA": -0.15, "RPBE": 0.38, "the_methods_agree_in_sign": "no", "PBEsol_on_a_finer_k-mesh": 0.04, "r²SCAN+rVV10_with_spin": 0.21}, "without_the_defect": {"outcome": "It stays polar, with 92% of the bulk's polarisation across its middle, though at a face it became distorted.", "r²SCAN+rVV10_barriers_at_the_bottom_and_top_eV": {"for_electrons": [0.94, 0.45], "for_holes": [3.64, 4.13]}, "r²SCAN+rVV10_upward_field_MV_per_cm": -2.8}, "r²SCAN+rVV10_surroundings": {"the_emptied_site": {"height_above_the_bottom_cation_plane_A": 0.79, "its_nearest_atoms_before_A": "Zr 2.04; Zr 2.09; Hf 2.13; O 2.52; O 2.65; O 2.68; O 2.69; O 2.72", "and_after_A": "Zr 2.00; Zr 2.05; Hf 2.20; O 2.41; O 2.57; O 2.60; O 2.69; O 2.73"}, "the_moved_or_added_atom": {"height_above_the_bottom_cation_plane_A": -3.7, "its_nearest_atoms_A": "Ti 2.06; Ti 2.06; Ti 2.07; Ti 2.07; Ti 2.09; Ti 2.11", "Bader_charge_e": -1.51, "depth_past_the_electrode's_first_plane_of_metal_A": 0.98}, "electrons_that_the_electrode's_own_atoms_gain_at_the_bottom_and_top_by_Bader": [-1.57, 0.04], "cation_planes_from_the_bottom": {"height_A": [0.0, 2.49, 5.03, 7.56, 10.09, 12.63, 15.14, 17.45], "cations'_offset_above_their_layer's_anions_A": [null, 0.26, 0.27, 0.27, 0.26, 0.26, 0.18, null], "that_offset_in_the_bulk_A": [0.29, 0.29, 0.29, 0.29, 0.29, 0.29, 0.29, 0.29], "states_at_the_Fermi_level_per_eV_and_cation": [0.13, 0.018, 0.002, 0.00022, 0.00065, 0.0073, 0.036, 0.2], "cations'_mean_Bader_charge_e": [2.04, 2.59, 2.67, 2.67, 2.67, 2.63, 2.54, 1.95], "that_offset_without_the_defect_A": [null, 0.26, 0.27, 0.27, 0.27, 0.26, 0.18, null], "the_defect's_shift_of_the_bands_against_the_Fermi_level_eV": [0.1, 0.07, 0.06, 0.04, 0.04, 0.02, 0.01, 0.01]}}, "r²SCAN+rVV10_structure": {"formula": "O96Hf24Zr24Ti60", "cell_A": [[5.245, 0.0, 0.0], [0.005, 15.105, 0.0], [1.847, -2.949, 33.978]], "only_these_atoms_are_printed": "those within 4.5 Å of the defect", "the_emptied_site_x_y_z_A": [3.43, 6.07, 0.79], "atoms_x_y_z_A": "Ti 3.33 13.06 -7.23; Ti 0.73 11.67 -7.19; Ti 3.23 10.13 -7.18; Ti 2.39 14.61 -5.02; Ti 4.97 10.12 -4.93; Ti 5.07 13.08 -4.91; Ti 2.31 8.70 -4.89; Ti 2.45 11.61 -4.87; O 4.16 11.61 -3.70; Ti 0.67 5.55 -2.90; Ti 3.29 7.06 -2.83; Ti 3.22 4.13 -2.75; Ti 0.76 14.68 -2.75; Ti 3.36 13.24 -2.75; Ti 0.69 11.63 -2.63; Ti 0.64 8.55 -2.59; Ti 3.33 10.10 -2.56; O 1.59 6.94 -1.66; O 4.20 5.59 -1.62; O 3.96 2.64 -1.51; O 1.33 4.08 -1.40; O 4.06 8.53 -1.38; Zr 2.37 2.59 -0.11; Zr 2.52 12.62 -0.01; Hf 5.14 10.03 0.02; Zr 2.54 7.69 0.03; Hf 5.24 5.06 0.04; O 0.88 6.59 0.90; O 4.09 3.78 1.14; O 1.43 9.05 1.19; O 1.48 3.99 1.24; O 4.08 8.64 1.26; Zr 2.79 5.10 2.48; Zr 2.81 10.07 2.52; Hf 0.15 2.74 2.53; Hf 0.18 7.71 2.55; O 4.55 6.05 3.28; O 1.95 6.76 3.29; O 3.82 3.70 3.74; O 1.18 4.08 3.78; O 3.86 8.73 3.79"}, "run_times": ["r²SCAN+rVV10 relaxation of the film's bulk crystal in VASP (12 atoms): 974 s on 32 vCPUs (AMD EPYC).", "r²SCAN+rVV10, PBEsol, LDA, RPBE, TASK band edges of the film's bulk crystal in VASP (12 atoms): 110 s on 32 vCPUs (AMD EPYC).", "HSE06 band edges of the film's bulk crystal in VASP (12 atoms): 2,856 s on 32 vCPUs (AMD EPYC).", "r²SCAN+rVV10 Berry phases and PBEsol optical permittivity of the film's bulk crystal in VASP (12 atoms): 1,084 s on 32 vCPUs (AMD EPYC).", "r²SCAN+rVV10 relaxation of an electrode's bulk crystal in VASP (2 atoms): 327 s on 16 vCPUs (AMD EPYC).", "search for an interface's structure with the learned potential PET-MAD, 2 runs (132 atoms): 778 to 1,009 s each on 32 vCPUs (AMD EPYC).", "first relaxation of a capacitor with the learned potential PET-MAD, 8 runs (168 to 204 atoms): 20 to 32 s each on 8 vCPUs (AMD EPYC, Intel Xeon).", "r²SCAN+rVV10 relaxation of a capacitor in VASP, with steps from PET-MAD, 15 runs (168 to 204 atoms): 3,241 to 25,536 s each on 32 vCPUs (AMD EPYC, Intel Xeon).", "search for a defect's site with the learned potential PET-MAD (204 atoms): 362 s on 32 vCPUs (AMD EPYC).", "r²SCAN+rVV10 single point of a capacitor in VASP, with Bader charges by critic2, 2 runs (204 atoms): 2,271 to 4,068 s each on 32 vCPUs (AMD EPYC).", "PBEsol, LDA, RPBE single points of a capacitor in VASP, 2 runs (204 atoms): 2,535 to 4,390 s each on 32 vCPUs (Intel Xeon).", "PBEsol single point of a capacitor in VASP, 2 runs (204 atoms): 3,471 to 4,442 s each on 32 vCPUs (Intel Xeon).", "r²SCAN+rVV10 single point of a capacitor with spin in VASP, 2 runs (204 atoms): 6,401 to 10,319 s each on 32 vCPUs (AMD EPYC).", "TASK single point of a capacitor in VASP (204 atoms): 1,778 s on 32 vCPUs (Intel Xeon).", "r²SCAN+rVV10 band edges and Berry phase of a crystal that repeats the film's middle in VASP (12 atoms): 94 s on 32 vCPUs (AMD EPYC)."]}